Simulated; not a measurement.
{"series": "Adsorption of the carboxylic acids, RCOOH, on bare NiSi(010), in the setting Pnma, whose b is the shortest axis", "what_changes": "the group R", "about": "These values are gathered from the members' own records, and the series may have further members that aren't given here. A pair of members is compared in the methods that have both. The methods disagree on it if two put it in opposite orders, each by more than any stated margin, and it's otherwise too close to tell if one is within that margin. Signs are counted likewise. A percentage is null where the mean size is within the margin. Agreement between methods doesn't show that they're right.", "quantities": [{"quantity": "adsorption energy, in eV", "methods_and_checks": ["Plane-wave PAW DFT, with one adsorbate in a periodic slab's cell. A learned potential proposed the poses, r²SCAN+rVV10 relaxed the best, and the other functionals took its lowest structure, which they relaxed again on metals and left as it was elsewhere, so another form may be lower in them. Each value is for the lowest structure found in which the adsorbate stays whole, counted from the clean slab and the free adsorbate, and is negative for binding. A member that reacted in every start, or in effect in its lowest structure, is missing. Reactions weren't searched for and no barrier was calculated, so a member with no remark on a lower product may be only metastable too. Members can also differ in their cell, as each one's coverage shows, and unlike surfaces in their slab's thickness and in how fully they're ended."], "members": [{"member": "HCOOH", "note": "0.9 per nm²; O bonded to the surface's Si at 1.69 Å; counted from a metastable form of the clean slab; its class is unchecked against measurements", "r²SCAN+rVV10": -1.95, "rev-vdW-DF2": -1.6, "vdW-DF2": -1.05}, {"member": "AcOH", "note": "0.9 per nm²; O bonded to the surface's Si at 1.68 Å; counted from a metastable form of the clean slab; the search also met a lower product of a reaction, at -2.81 eV in r²SCAN+rVV10; its class is unchecked against measurements", "r²SCAN+rVV10": -1.95, "rev-vdW-DF2": -1.63, "vdW-DF2": -1.06}, {"member": "EtCOOH", "note": "0.9 per nm²; O bonded to the surface's Si at 1.70 Å, with 2 Ni–Si bonds of the slab opened; counted from a metastable form of the clean slab; the search also met a lower product of a reaction, at -2.87 eV in r²SCAN+rVV10; its class is unchecked against measurements", "r²SCAN+rVV10": -2.0, "rev-vdW-DF2": -1.74, "vdW-DF2": -1.13}, {"member": "CF3COOH", "note": "0.9 per nm²; O bonded to the surface's Si at 1.69 Å; counted from a metastable form of the clean slab; the search also met a lower product of a reaction, at -3.32 eV in r²SCAN+rVV10; its class is unchecked against measurements", "r²SCAN+rVV10": -2.36, "rev-vdW-DF2": -1.96, "vdW-DF2": -1.43}], "agreement": {"margin": 0.05, "all methods": {"on_each_member's_sign": {"agree": 4, "disagree": 0}, "on_each_pair's_order": {"agree": 3, "disagree": 0, "too_close_to_tell": 3}}, "rev-vdW-DF2 against r²SCAN+rVV10": {"on_each_member's_sign": {"agree": 4, "disagree": 0}, "on_each_pair's_order": {"agree": 3, "disagree": 0, "too_close_to_tell": 3}, "mean_difference": 0.332, "mean_absolute_difference_as_percent_of_the_mean_size": 16.1, "mean_absolute_difference_in_changes_between_members_as_percent_of_their_mean_size": 35.2}, "vdW-DF2 against r²SCAN+rVV10": {"on_each_member's_sign": {"agree": 4, "disagree": 0}, "on_each_pair's_order": {"agree": 3, "disagree": 0, "too_close_to_tell": 3}, "mean_difference": 0.897, "mean_absolute_difference_as_percent_of_the_mean_size": 43.5, "mean_absolute_difference_in_changes_between_members_as_percent_of_their_mean_size": 14.8}}}]}